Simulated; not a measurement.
{"formula": "SrHf4(PO4)6", "space_group": "R-3", "property": "elastic stiffness", "method": {"name": "r²SCAN, from the stresses under strains of about 1% with the atoms relaxed, at 0 K", "program": "dft", "known_error": "In our tests of r²SCAN on semiconductors and insulators without moments, the bulk modulus was typically 6% from the measured one (167 crystals), and the shear modulus 4%, mostly too high (57)."}, "notes": ["The constants are the independent ones, in Voigt's notation, with x along a and y in the plane of a and b.", "The first three moduli are a polycrystal's, as Hill's means of Reuss's and Voigt's bounds, and they give the sound speeds and the Debye temperature. The hydrostatic bulk modulus is a single crystal's, in the limit of zero pressure. The minimum conductivity is Cahill's estimate of what vibrations alone would carry in the same solid fully disordered, at high temperature, and isn't the crystal's.", "An elastically stable crystal can still have unstable vibrations.", "The values leave out spin–orbit coupling.", "The remaining notes are on the crystal's structure and ground state.", "The gap in r²SCAN is typically 20 to 30% too narrow, by our tests."], "values": {"bulk_modulus_GPa": 64.1, "shear_modulus_GPa": 48.7, "young_modulus_GPa": 116, "poisson_ratio": 0.2, "elastically_stable": true, "elastic_constants_GPa": {"C11": 108, "C12": 11.0, "C13": 58.1, "C33": 150, "C44": 68.9, "C14": -14.8, "C15": -1.9}, "density_g_per_cm3": 4.48, "hydrostatic_bulk_modulus_GPa": 59.3, "bulk_modulus_bounds_GPa": [59.3, 68.8], "shear_modulus_bounds_GPa": [44.2, 53.1], "universal_anisotropy_index": 1.2, "bulk_over_shear_modulus": 1.32, "young_moduli_along_x_y_z_GPa": [81.0, 81.0, 92.9], "linear_compressibilities_along_x_y_z_per_TPa": [8.32, 8.32, 0.22], "longitudinal_sound_speed_km_per_s": 5.37, "transverse_sound_speed_km_per_s": 3.3, "mean_sound_speed_km_per_s": 3.64, "debye_temperature_K": 444, "minimum_lattice_thermal_conductivity_W_per_m_K": 1.1}, "structure": {"cell": {"a": 8.682, "c": 23.375}, "sites": [["Sr", "3a", 0, 0, 0], ["Hf", "6c", 0, 0, 0.1493], ["Hf", "6c", 0, 0, 0.355], ["P", "18f", 0.007, 0.2901, 0.748], ["O", "18f", 0.0045, 0.1833, 0.0886], ["O", "18f", 0.0059, 0.8095, 0.1966], ["O", "18f", 0.0584, 0.2193, 0.4024], ["O", "18f", 0.0669, 0.219, 0.6979]], "relaxed_in": "r²SCAN", "starting_structure": "a guess, made by putting other elements into another crystal's structure, and relaxing or resizing it with learned potentials"}, "ground_state": {"method": "r²SCAN", "program": "dft", "energy_above_hull_meV_per_atom": 0, "magnetic_order": "none"}, "run_times": {"this_property": ["r²SCAN relaxation in a fixed cell for the elastic constants, 5 runs (35 atoms, 50 k-points): from 14 s (2 steps) to 56 s (5 steps) on 16 vCPUs (AMD EPYC), summing to 3.6 min."]}}